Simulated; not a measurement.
{"formula": "Ra3MgTaNbO9", "space_group": "P3m1", "property": "orbital make-up of the electronic states", "method": {"name": "r²SCAN, with Löwdin's projections of the states", "program": "our DFT code", "known_error": "In our tests on 61 crystals, our DFT code and VASP agreed within 0.05 eV on a centre and 1 point on a share nine times in ten, but another choice of orbitals often changes a share by 10 to 60% of itself, and typically moves a centre by 0.1 eV, or by 0.3 for an early metal's d and 0.7 for a metal's p."}, "notes": ["Our DFT code projects the states on free atoms' orbitals, made orthogonal by Löwdin's method, and our own script averages over energy, so counts and shares are approximate.", "A shell's centre is the mean energy of the middle 80% of its filled states, over all its element's atoms, and its marks are the means around their 10% and 90% points. Its count includes its share of the bonds, so a formally empty shell has one too.", "What a shell has below the lowest energy that is counted, as in the 2s bands of N, O and F, is left out, so its count can be short.", "Energies are from the valence-band top, and states are counted down to −12 eV. A shell may have gaps between its marks, so its centre is a mean and needn't be a level. Weight in a distant band can pull a mark far out, and the centre too.", "The shares of the highest filled and the lowest empty state are means over any states that are degenerate with them. Those within 0.3 eV can differ, since a flatter band nearby can outweigh that state.", "The rest of the states lies in shells that aren't named, such as most elements' outer s, or in no orbital, as between the atoms. Most metals' empty p shells aren't projected on, so their neighbours' counts and shares take in part of that weight.", "The empty d shell of Ra is projected on for the shares, and not for the counts.", "The d shell of Ra is wide enough to take in part of the neighbours' states, so its weight in the filled states can be too high.", "These states are calculated without spin–orbit coupling, which would split Ta 5d.", "The remaining notes are on the crystal's structure and ground state.", "Nearly all the compounds of Ra from which the hull is built are copies of like elements' compounds, so a missing competing phase is likelier than usual.", "In a wide-gap oxide of Ti, V, Nb, Ta, Mo or W, the gap in r²SCAN is typically 0 to 15% below the measured edge of absorption, by our tests."], "structure": {"cell": {"a": 5.866, "c": 7.201}, "sites": [["Ra", "1a", 0, 0, 0], ["Ra", "1b", "1/3", "2/3", 0.3355], ["Ra", "1c", "2/3", "1/3", 0.6672], ["Mg", "1a", 0, 0, 0.5039], ["Ta", "1b", "1/3", "2/3", 0.8249], ["Nb", "1c", "2/3", "1/3", 0.1785], ["O", "3d", 0.1736, 0.8264, 0.6767], ["O", "3d", 0.499, 0.501, 0.9993], ["O", "3d", 0.8262, 0.1738, 0.3228]], "relaxed_in": "r²SCAN", "starting_structure": "a guess, made by putting other elements into another crystal's structure, with its cell estimated from like compounds, by learned potentials and a fit to DFT's volumes"}, "values": {"filled_shells": {"Ta 5d": {"electrons_per_atom": 2.4, "centre_eV": -3.02, "lower_mark_eV": -5.3, "upper_mark_eV": -2.0}, "Nb 4d": {"electrons_per_atom": 2.6, "centre_eV": -3.12, "lower_mark_eV": -5.3, "upper_mark_eV": -2.1}, "O 2p": {"electrons_per_atom": 5.1, "centre_eV": -1.73, "lower_mark_eV": -3.9, "upper_mark_eV": -0.3}}, "shares_within_0.3_eV_of_the_valence_band_top_percent": {"O 2p": 95, "Ra 6d": 1, "the rest": 3}, "shares_within_0.3_eV_of_the_conduction_band_bottom_percent": {"Nb 4d": 53, "Ta 5d": 19, "O 2p": 18, "Ra 6d": 6, "the rest": 4}, "shares_of_the_highest_filled_state_percent": {"O 2p": 99, "the rest": 1}, "shares_of_the_lowest_empty_state_percent": {"Nb 4d": 49, "Ta 5d": 22, "O 2p": 17, "Ra 6d": 6, "the rest": 7}}, "ground_state": {"method": "r²SCAN", "program": "our DFT code", "energy_above_hull_meV_per_atom": 0, "magnetic_order": "none"}, "run_times": {"this_property": ["Our DFT code, r²SCAN single point with density of states, 2 runs (15 atoms, 100 k-points, 968-point k-mesh for the density of states): 48 to 54 s each on 16 vCPUs (Intel Xeon).", "Of these, the runs added for the analysis of the shells (methods run: r²SCAN) used 13 vCPU-minutes.", "Of these, the runs added for the analysis of the band edges (methods run: r²SCAN) used 14 vCPU-minutes.", "A calculation may also rest on runs that weren't added for it."]}}